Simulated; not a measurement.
{"title": "Diffusion of S through CoSi₂, as an interstitial", "series": ["Light impurities in CoSi₂, between the sites", "S in silicides, between the sites"], "method": "Plane-wave PAW DFT in VASP 6.6.1, in a neutral periodic cell of the ideal crystal, of fixed size, with no spin–orbit coupling. The supercells have no spin, though PBEsol tested the guest's main structures for a moment. The learned potentials PET-OMat-S 1.0 and PET-MAD-S 1.6 proposed structures and shaped the optimiser's steps, and give none of the values. r²SCAN relaxed them with quicker settings: a coarse 2×2×2 k-mesh, a smearing of 0.2 eV, a cutoff of 400 eV, and softer PAW datasets, some with fewer semicore shells. Those also gave the guest's force constants, by central differences with the host held still. Its final energies are single points at 500 eV, with the recommended or harder datasets, on a 4×4×4 mesh in the coarse mesh's density (Harris's energy), extrapolated from a smearing of 0.1 eV to none. For those each structure was given any symmetry that it had within 0.1 Å, and stretched to those datasets' lattice, which was relaxed at 800 eV. r²SCAN+rVV10, PBEsol and RPBE gave single points at those structures on the coarse mesh, stretched to each one's own lattice (for r²SCAN+rVV10 only to first order, by the pressure), and take r²SCAN's correction for the mesh and its force constants. Each relaxed its own gases and elements.", "search": "Between them the potentials found 33 forms and tried 207 paths. r²SCAN's runs on those that could matter numbered 72 for single points, 2 for relaxations and 9 for searches for saddles. Each new saddle that converged was followed down to its ends. Twenty random cases were searched again, harder and from another seed but with the same potentials. They gave no path that was over 0.02 eV (1%) lower. The guest may push out a host atom that stays near, but the crystal has no other defect. In a real film, grain boundaries are often much faster than the lattice.", "definitions": "A migration barrier is the highest saddle of the lowest path found on which the guest can travel without end in those directions, over its lowest form. Directions are on the conventional cell's three axes. The diffusivity is a lone interstitial's, from harmonic transition-state theory for each hop found, summed over the crystal's network of them. It counts only the guest's own vibrations, and leaves out the host's, tunnelling, recrossing, expansion, melting and changes of phase. The theory fails where a barrier is under a few kT, and an error of 0.1 eV is 0.75 decades at 400 °C. The activation energy and D₀ are those of the tangent to ln D against 1/kT. The permeability is the interstitials' steady flux times a film's thickness, with 1 bar of each named gas on one side and no guest on the other. It assumes a dilute solution, surfaces in equilibrium with the gases, and that no compound of the guest forms, so under a reactive gas it's only a coefficient, to be scaled down to the guest's real activity. A relaxation volume is the defect's swelling of the crystal at a fixed shape: the rise in the cell's pressure times its volume, over the bulk modulus for an even scaling of the perfect crystal. A free crystal's can differ much where the crystal is anisotropic or its atoms shift under pressure, and a small one even in sign. The strain energy is roughly what the even swelling would release, and hasn't been taken off.", "known_errors": "We found no sound measurement for this sort of guest and host, so these values are unchecked. In tests, a still finer mesh moved barriers by up to 0.04 eV (3%) in eight cases, harder datasets at 600 eV by up to 0.01 eV (1%) in six, and a self-consistent density by as much in five. The fine mesh's own correction can be 0.2 eV (about 10%), so the path that the coarse one chose may not be quite the lowest. The cell's size wasn't tested. Relaxation volumes come from the coarse mesh, and were up to 12% off for five interstitials, and probably about 20% for copper's vacancy, though one doubtful test gave 50%. A hop that seemed to lie well under the highest had only one single point, which can miss its top.", "host": {"name": "CoSi₂", "structure": "fluorite", "space_group": "Fm-3m (225)", "r²SCAN lattice constants, Å": [5.314, 5.314, 5.314], "r²SCAN bulk modulus, under a uniform stretch with no relaxation, GPa": 198, "supercell": "192 sites, about 15 Å or more from their images", "formation energy, eV per atom": {"r²SCAN": -0.42, "r²SCAN+rVV10": -0.43, "PBEsol": -0.58, "RPBE": -0.42}, "r²SCAN mean Bader charges, e": {"Co": -1.23, "Si": 0.62}}, "traps": "In r²SCAN, the Co vacancy binds this guest by 1.85 eV. In r²SCAN, the Si vacancy binds this guest by 3.23 eV. With vacancies in equilibrium, r²SCAN has at most about 10^-6 of the guests as interstitials at 400 °C. So a measured diffusivity would be that much lower, unless the guest moves faster with vacancies, which wasn't calculated. Such traps lower the effective diffusivity, but not the steady permeation by interstitials.", "values": {"migration barrier in all three dimensions, eV": {"static": {"r²SCAN": 2.52, "r²SCAN+rVV10": 2.5, "PBEsol": 2.2, "RPBE": 2.18}, "with zero-point energies": {"r²SCAN": 2.51, "r²SCAN+rVV10": 2.49, "PBEsol": 2.19, "RPBE": 2.17}}, "agreement": "r²SCAN, r²SCAN+rVV10, PBEsol and RPBE put the lowest static barrier from 2.18 to 2.52 eV, a spread of 13% of r²SCAN's value.", "diffusivity": {"log₁₀ D, with D in m²/s": {"100 °C": {"r²SCAN": -40.6, "r²SCAN+rVV10": -40.3, "PBEsol": -36.3, "RPBE": -36.0}, "400 °C": {"r²SCAN": -25.5, "r²SCAN+rVV10": -25.4, "PBEsol": -23.1, "RPBE": -22.9}, "800 °C": {"r²SCAN": -18.6, "r²SCAN+rVV10": -18.5, "PBEsol": -17.0, "RPBE": -16.9}}, "activation energy at 400 °C, eV": {"r²SCAN": 2.5, "r²SCAN+rVV10": 2.48, "PBEsol": 2.19, "RPBE": 2.16}, "log₁₀ D₀ at 400 °C, with D₀ in m²/s": {"r²SCAN": -6.8, "r²SCAN+rVV10": -6.8, "PBEsol": -6.7, "RPBE": -6.7}}, "log₁₀ of the permeability, in atoms m⁻¹ s⁻¹": {"under S₂": {"100 °C": {"r²SCAN": -32.2, "r²SCAN+rVV10": -29.2, "PBEsol": -21.2, "RPBE": -29.4}, "400 °C": {"r²SCAN": -9.9, "r²SCAN+rVV10": -8.3, "PBEsol": -3.8, "RPBE": -8.3}, "800 °C": {"r²SCAN": 0.4, "r²SCAN+rVV10": 1.4, "PBEsol": 4.3, "RPBE": 1.4}}, "under H₂S and H₂": {"100 °C": {"r²SCAN": -40.1, "r²SCAN+rVV10": -37.1, "PBEsol": -31.1, "RPBE": -36.7}, "400 °C": {"r²SCAN": -13.3, "r²SCAN+rVV10": -11.6, "PBEsol": -8.3, "RPBE": -11.4}, "800 °C": {"r²SCAN": -0.8, "r²SCAN+rVV10": 0.3, "PBEsol": 2.4, "RPBE": 0.4}}}}, "the lowest form, in r²SCAN": {"form": "The guest is on a site of Co, 0.27 Å from its centre. An atom of Co (2.1 Å from the guest) lies off the sites, or shares one.", "guest's nearest atoms' distances, Å": {"Co": [2.1], "Si": [2.38, 2.38, 2.38, 2.38]}, "guest's Bader charge, e": -1.3, "guest's Bader volume, Å³": 18.0, "quanta of the guest's vibrations, meV": [28, 28, 49], "relaxation volume, Å³": 16.3, "strain energy of the fixed cell, eV": 0.07, "atoms around the guest (x y z from it, Å)": "Co -2.10 0.00 0.00; Si 1.21 1.45 1.45; Si 1.21 -1.45 -1.45; Si 1.21 1.45 -1.45; Si 1.21 -1.45 1.45; Si -1.75 1.56 -1.56; Si -1.75 -1.56 1.56; Si -1.75 1.56 1.56; Si -1.75 -1.56 -1.56"}, "the highest saddle for travel in all three dimensions, in r²SCAN": {"on a hop in which": "an atom of Si moves 1.44 Å and the guest moves 1.17 Å", "form": "The guest is on a site of Si, 0.61 Å from its centre. An atom of Si (2.2 Å from the guest) lies off the sites, or shares one.", "guest's nearest atoms' distances, Å": {"Co": [2.06, 2.25, 2.25], "Si": [2.17, 2.41, 2.41]}, "guest's Bader charge, e": -1.04, "guest's Bader volume, Å³": 15.6, "quanta of the guest's vibrations across the path, meV": [37, 56], "relaxation volume, Å³": 14.3, "strain energy of the fixed cell, eV": 0.05, "atoms around the guest (x y z from it, Å)": "Co -0.96 -1.54 -0.96; Si 1.45 0.70 1.45; Co -0.81 1.22 1.71; Co 1.71 1.22 -0.81; Si 0.40 -0.14 -2.38; Si -2.38 -0.14 0.40; Si 0.42 2.77 0.42; Si 0.44 -2.84 0.44; Co 1.86 -1.48 1.86; Si -2.28 -0.13 -2.28; Si 3.26 -0.24 0.36; Si 0.36 -0.24 3.26; Si -2.24 2.55 0.41; Si 0.41 2.55 -2.24"}, "path": {"about": "These hops can be repeated without end, with any steps between forms that differ by under 0.35 Å, which are taken to have no barrier and aren't listed. Energies here are r²SCAN's with the quicker settings, which can be 0.1 eV or more off, over form A, which is the lowest. A form with no energy wasn't fully relaxed in DFT, and its shape may be a learned potential's. A is in none of these hops, so the barrier includes their forms' height over it, and reaching them from A may cost more.", "forms": {"A": {"energy, eV": 0.0, "form": "The guest is on a site of Co, 0.27 Å from its centre. An atom of Co (2.1 Å from the guest) lies off the sites, or shares one.", "guest's nearest atoms' distances, Å": {"Co": [2.1], "Si": [2.38, 2.38, 2.38, 2.38]}}, "B": {"energy, eV": null, "form": "The guest is on a site of Si, 0.23 Å from its centre. An atom of Si (2.6 Å from the guest) lies off the sites, or shares one.", "guest's nearest atoms' distances, Å": {"Co": [2.12, 2.26, 2.26, 2.26], "Si": [2.59, 2.61, 2.62, 2.62]}}, "C": {"energy, eV": null, "form": "The guest lies 1.28 Å from the nearest site, which is one of Si. Site with no atom of its own within 0.7 Å: Si (1.3 Å from the guest). An atom of Si (2.0 Å from the guest) lies off the sites, or shares one.", "guest's nearest atoms' distances, Å": {"Si": [2.04, 2.32, 2.32], "Co": [2.09, 2.34, 2.34]}}, "D": {"energy, eV": null, "form": "The guest lies 1.71 Å from the nearest site, which is one of Si.", "guest's nearest atoms' distances, Å": {"Si": [2.15, 2.41, 2.41, 2.41, 2.66, 2.66, 2.66], "Co": [2.22, 2.23, 2.23]}}}, "hops": [{"from": "B", "to": "C", "in which": "an atom of Si moves 1.44 Å and the guest moves 1.17 Å", "top, eV": 2.53}, {"from": "C", "to": "D", "in which": "an atom of Si moves 0.8 Å", "top, eV": 2.31}, {"from": "D", "to": "D", "in which": "the guest moves 0.69 Å", "top, eV": 2.44}, {"from": "D", "to": "C", "in which": "an atom of Si moves 0.8 Å", "top, eV": 2.31}, {"from": "C", "to": "B", "in which": "an atom of Si moves 1.44 Å and the guest moves 1.17 Å", "top, eV": 2.53}]}, "run_times": ["a perfect crystal, relaxed in r²SCAN in VASP, 4 runs (2 to 3 atoms): 62 to 189 s each on 32 vCPUs (AMD EPYC, Intel Xeon).", "a perfect crystal, relaxed in PBEsol in VASP, 3 runs (2 to 3 atoms): 34 to 140 s each on 32 vCPUs (AMD EPYC).", "a perfect crystal, relaxed in RPBE in VASP, 3 runs (2 to 3 atoms): 33 to 172 s each on 32 vCPUs (AMD EPYC, Intel Xeon).", "a perfect crystal, relaxed in r²SCAN+rVV10 in VASP, 3 runs (2 to 3 atoms): 77 to 237 s each on 32 vCPUs (AMD EPYC, Intel Xeon).", "a reference gas, relaxed in r²SCAN in VASP, with its vibrations, 3 runs (2 to 3 atoms): 197 to 384 s each on 16 vCPUs (AMD EPYC).", "a reference gas, relaxed in PBEsol in VASP, with its vibrations, 3 runs (2 to 3 atoms): 159 to 232 s each on 16 vCPUs (AMD EPYC).", "a reference gas, relaxed in RPBE in VASP, with its vibrations, 3 runs (2 to 3 atoms): 90 to 222 s each on 16 vCPUs (AMD EPYC, Intel Xeon).", "a reference gas, relaxed in r²SCAN+rVV10 in VASP, with its vibrations, 3 runs (2 to 3 atoms): 550 to 1,131 s each on 16 vCPUs (AMD EPYC, Intel Xeon).", "single points in r²SCAN and r²SCAN+rVV10 in VASP, with Bader charges by critic2, and r²SCAN's levels on the fine mesh, 8 runs (192 to 193 atoms): 6,296 to 11,126 s each on 32 vCPUs (AMD EPYC, Intel Xeon).", "a PBEsol single point in VASP, on the coarse mesh, 8 runs (192 to 193 atoms): 1,576 to 2,720 s each on 16 vCPUs (AMD EPYC, Intel Xeon).", "a RPBE single point in VASP, on the coarse mesh, 8 runs (192 to 193 atoms): 1,668 to 2,992 s each on 16 vCPUs (AMD EPYC, Intel Xeon).", "a search for forms and paths with the learned potential PET-OMat-S 1.0, which only proposes structures (193 atoms): 2,415 s on 8 vCPUs (AMD EPYC).", "a search with a learned potential, with no result as it ran out of memory: 148 s on 8 vCPUs (AMD EPYC).", "a search for forms and paths with the learned potential PET-MAD-S 1.6, which only proposes structures (193 atoms): 3,881 s on 32 vCPUs (AMD EPYC).", "the choice of the next runs, with any further paths from the learned potential PET-OMat-S 1.0, 10 runs: 5 to 540 s each on 4 vCPUs (AMD EPYC, Intel Xeon).", "a r²SCAN single point in VASP, to screen a proposed structure, 72 runs (193 atoms): 1,517 to 6,011 s each on 16 vCPUs (AMD EPYC, Intel Xeon).", "a r²SCAN relaxation in VASP, with the guest's force constants, 2 runs (193 atoms): 8,073 to 8,617 s each on 32 vCPUs (AMD EPYC).", "a r²SCAN search for a saddle in VASP, with the guest's force constants and a descent to its ends, 8 runs (193 atoms): 10,786 to 45,237 s each on 32 vCPUs (AMD EPYC, Intel Xeon).", "a search for a saddle in VASP, with no result as it passed its time limit: 69,004 s on 32 vCPUs (AMD EPYC).", "the choice of the next runs, with any further paths from the learned potential PET-OMat-S 1.0, 5 runs: 6 to 49 s each on 16 vCPUs (AMD EPYC 9755, Intel Xeon 6975P-C).", "PBEsol single points in VASP, with and without spin, 2 runs (193 atoms): 4,767 to 5,368 s each on 16 vCPUs (AMD EPYC, Intel Xeon)."]}